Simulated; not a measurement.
{"series": "Paramagnetic pairs with N on a site of O in orthorhombic Si₂N₂O, at the charge 0", "what_changes": "its partner (a small v is a vacancy)", "about": "These values are gathered from the members' own records, and the series may have further members that aren't given here. A pair of members is compared in the methods that have both. The methods disagree on it if two put it in opposite orders, each by more than any stated margin, and it's otherwise too close to tell if one is within that margin. Signs are counted likewise. A percentage is null where the mean size is within the margin. Agreement between methods doesn't show that they're right.", "quantities": [{"quantity": "the principal hyperfine coupling of ¹⁴N, for the shell and along the axis where it's largest in HSE06, in MHz", "methods_and_checks": ["These are calculated by DFT in VASP, in HSE06, a dielectric-dependent PBE0, r²SCAN and PBEsol, all at HSE06's static structure, with no spin–orbit coupling. Even in the hybrids, a small isotropic part can be off by tens of per cent or more for that reason, as each record's tests on radicals show. Each cell has one k-point. For the same spin density a coupling goes as 1/S. Against measured couplings, HSE06's median error in size was 7% for nuclei other than transition-metal guests' own, which passed our check, and 39% for those, which missed it: d³ and d⁵ ions were too small, and the d⁷ and d⁸ ions of Co, Ni and Cu too large."], "members": [{"member": "Al_Si, S = 1", "HSE06": 40.8, "DD-PBE0": 42.6, "r²SCAN": 62.2}, {"member": "B_Si, S = 1", "HSE06": 45.9, "DD-PBE0": 48.2, "r²SCAN": 66.7, "PBEsol": 35.5}, {"member": "v_O, S = 1/2", "HSE06": 103.0, "DD-PBE0": 105.0, "r²SCAN": 123.0, "PBEsol": 81.6}]}, {"quantity": "the principal hyperfine coupling of ¹⁷O, for the shell and along the axis where it's largest in HSE06, in MHz", "methods_and_checks": ["These are calculated by DFT in VASP, in HSE06, a dielectric-dependent PBE0, r²SCAN and PBEsol, all at HSE06's static structure, with no spin–orbit coupling. Even in the hybrids, a small isotropic part can be off by tens of per cent or more for that reason, as each record's tests on radicals show. Each cell has one k-point. For the same spin density a coupling goes as 1/S. Against measured couplings, HSE06's median error in size was 7% for nuclei other than transition-metal guests' own, which passed our check, and 39% for those, which missed it: d³ and d⁵ ions were too small, and the d⁷ and d⁸ ions of Co, Ni and Cu too large."], "members": [{"member": "Al_Si, S = 1", "HSE06": -1.74, "DD-PBE0": -1.56, "r²SCAN": -2.31, "PBEsol": -2.67}, {"member": "B_Si, S = 1", "HSE06": -2.62, "DD-PBE0": -2.3, "r²SCAN": -3.63, "PBEsol": -4.16}, {"member": "v_O, S = 1/2", "HSE06": -3.22, "DD-PBE0": -2.92, "r²SCAN": -4.23, "PBEsol": -5.23}], "agreement": {"margin": 1.0, "all methods": {"on_each_member's_sign": {"agree": 3, "disagree": 0}, "on_each_pair's_order": {"agree": 1, "disagree": 0, "too_close_to_tell": 2}}, "DD-PBE0 against HSE06": {"on_each_member's_sign": {"agree": 3, "disagree": 0}, "on_each_pair's_order": {"agree": 1, "disagree": 0, "too_close_to_tell": 2}, "mean_difference": 0.267, "mean_absolute_difference_as_percent_of_the_mean_size": 10.6, "mean_absolute_difference_in_changes_between_members_as_percent_of_their_mean_size": null}, "r²SCAN against HSE06": {"on_each_member's_sign": {"agree": 3, "disagree": 0}, "on_each_pair's_order": {"agree": 1, "disagree": 0, "too_close_to_tell": 2}, "mean_difference": -0.863, "mean_absolute_difference_as_percent_of_the_mean_size": 34.2, "mean_absolute_difference_in_changes_between_members_as_percent_of_their_mean_size": null}, "PBEsol against HSE06": {"on_each_member's_sign": {"agree": 3, "disagree": 0}, "on_each_pair's_order": {"agree": 1, "disagree": 0, "too_close_to_tell": 2}, "mean_difference": -1.49, "mean_absolute_difference_as_percent_of_the_mean_size": 59.1, "mean_absolute_difference_in_changes_between_members_as_percent_of_their_mean_size": null}}}, {"quantity": "the principal hyperfine coupling of ²⁹Si, for the shell and along the axis where it's largest in HSE06, in MHz", "methods_and_checks": ["These are calculated by DFT in VASP, in HSE06, a dielectric-dependent PBE0, r²SCAN and PBEsol, all at HSE06's static structure, with no spin–orbit coupling. Even in the hybrids, a small isotropic part can be off by tens of per cent or more for that reason, as each record's tests on radicals show. Each cell has one k-point. For the same spin density a coupling goes as 1/S. Against measured couplings, HSE06's median error in size was 7% for nuclei other than transition-metal guests' own, which passed our check, and 39% for those, which missed it: d³ and d⁵ ions were too small, and the d⁷ and d⁸ ions of Co, Ni and Cu too large."], "members": [{"member": "Al_Si, S = 1", "HSE06": 25.5, "DD-PBE0": 26.4, "r²SCAN": 27.0, "PBEsol": 22.7}, {"member": "B_Si, S = 1", "HSE06": 22.3, "DD-PBE0": 23.3, "r²SCAN": 24.0, "PBEsol": 18.9}, {"member": "v_O, S = 1/2", "HSE06": 33.9, "DD-PBE0": 35.4, "r²SCAN": 34.6, "PBEsol": 26.2}], "agreement": {"margin": 1.0, "all methods": {"on_each_member's_sign": {"agree": 3, "disagree": 0}, "on_each_pair's_order": {"agree": 3, "disagree": 0}}, "DD-PBE0 against HSE06": {"on_each_member's_sign": {"agree": 3, "disagree": 0}, "on_each_pair's_order": {"agree": 3, "disagree": 0}, "mean_difference": 1.13, "mean_absolute_difference_as_percent_of_the_mean_size": 4.2, "mean_absolute_difference_in_changes_between_members_as_percent_of_their_mean_size": 5.2}, "r²SCAN against HSE06": {"on_each_member's_sign": {"agree": 3, "disagree": 0}, "on_each_pair's_order": {"agree": 3, "disagree": 0}, "mean_difference": 1.3, "mean_absolute_difference_as_percent_of_the_mean_size": 4.8, "mean_absolute_difference_in_changes_between_members_as_percent_of_their_mean_size": 8.6}, "PBEsol against HSE06": {"on_each_member's_sign": {"agree": 3, "disagree": 0}, "on_each_pair's_order": {"agree": 3, "disagree": 0}, "mean_difference": -4.63, "mean_absolute_difference_as_percent_of_the_mean_size": 17.0, "mean_absolute_difference_in_changes_between_members_as_percent_of_their_mean_size": 42.2}}}]}